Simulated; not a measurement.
{"property": "nucleation of a metal on a surface: a small cluster", "metal": "Mn", "atoms": 3, "substrate": "Si(100)-(2×1), with one H on each dimer atom", "series": ["Mn clusters on Si(100)-(2×1), with one H on each dimer atom, by the number of atoms", "Clusters of 3 atoms on Si(100)-(2×1), with one H on each dimer atom, by the metal", "Clusters of 3 Mn atoms, by the substrate"], "slab": "The slab was cut from the bulk crystal, with 7 atomic layers and an H-capped back. The lowest 2 layers and their H are held. Its cell has 80 atoms. This is the flat monohydride, whereas a wafer that was last cleaned in HF is rougher and richer in H.", "method": "Plane-wave PAW DFT, with a dipole correction, a 2×2 k-mesh shifted off Γ and 0.03 eV of Gaussian smearing, from which the energies are extrapolated to none. r²SCAN+rVV10 (cutoff 510 eV) chose the structures. PBEsol (510 eV) and rev-vdW-DF2 (510 eV) relaxed those again wherever they give a value, with no wider search. All are on r²SCAN+rVV10's lattice. In the DFT code each final energy had a search for lower electronic states with collinear spins, which doesn't try every magnetic order. There is no spin–orbit, zero-point or thermal term, and no vibrations were calculated. The free atom is in each method's lowest state, which needn't be the real atom's.", "search": "The learned potentials PET-MAD-S v1.6.0 and PET-OMat-S v1.0.0 (with D3) and a third one relaxed 594 random, grown and altered starts, some of them as deep as the lone adatom, and any that split or came within 4.3 Å of its periodic image was dropped. r²SCAN+rVV10 at 450 eV on a 1×1 k-mesh shifted off Γ began to relax 21 of their low structures, and went on with 3, of which 1 had the full settings. A potential also chose some of the relaxations' steps, but every structure here ends on DFT's own forces (at most 0.06 eV/Å, or 0.08 in the other relaxed methods). The lone adatom was relaxed from a structure that another search had found.", "definitions": "On the learned potentials most of this metal's clusters break bonds of this surface, so flat and heaped ones aren't compared. The energies are of the lowest structure that was met by relaxing clusters onto the surface, and include any reaction, so the binding against free atoms is only a lower bound. A positive binding is a gain.", "known_errors": "This method missed our own marks against measurements. In r²SCAN+rVV10, dimers' binding on metals had a median error of 47% (0.09 eV; always guessing the measured median gives 34%), too strong in 6 of 14, with the right sign in 10 of 11 changes over 0.1 eV. Lone atoms' binding, nearly all on metals, had a median error of 26% (0.53 eV; always guessing the measured median gives 15%), too strong in 21 of 26, with the right sign in 48 of 62 changes over 0.1 eV. Whether the flat cluster of six is the lower gave the observed wetting in 50 of 59 pairs, and wrongly said 'wets' in 9 and 'does not wet' in 0, while guessing that metals alone are wetted gets 50. No nitride, silica or passivated face was among these. A search of twice the effort from another seed, on 5 random pairs of this sort, ended over 0.1 eV lower for 3 of 10 structures and as much higher for 1 (by at most 0.6 eV, or 4% of that one's binding against free atoms).", "doubts": ["Some of these results are doubtful; see the notes after them."], "energies_eV": {"binding per atom, against lone adatoms": {"r²SCAN+rVV10": 0.47, "PBEsol": 0.15, "rev-vdW-DF2": 0.37}, "binding per atom, against free atoms": {"r²SCAN+rVV10": 2.23, "PBEsol": 3.15, "rev-vdW-DF2": 2.42}}, "agreement_on_the_sign": {"binding per atom, against lone adatoms": "all 3 methods agree"}, "structures_in_r²SCAN+rVV10": {"surface_cell_ang": [[10.87, 0.0], [0.0, 10.87]], "lowest": {"shape": "planar", "distances_between_neighbours_ang": [2.62, 2.62, 2.62], "each_atom's_nearest_in_the_slab_ang": ["H 1.74, H 1.75, H 1.88, Si 2.42, Si 2.52, Si 2.61", "H 1.86, Si 2.61, Si 2.62, Si 2.62, Si 2.76, Si 2.76, Si 2.94", "H 1.74, H 1.75, H 1.89, Si 2.42, Si 2.52, Si 2.61"], "heights_over_the_clean_slab's_highest_atom_but_H_ang": [1.11, -0.55, 1.11], "slab_bonds_parted": {"H–Si": 2}, "largest_move_of_a_slab_atom_but_H_ang": 0.24, "bader_charge_e": 2.19, "atoms'_Hirshfeld_moments_muB": [3.5, 3.7, 3.5], "moment_of_the_cell_muB": 11.0, "highest_filled_and_lowest_empty_level_on_the_mesh_from_the_vacuum_eV": [-4.02, -3.65], "binding_within_the_cluster_lifted_off_and_frozen_eV": 1.86, "binding_of_that_frozen_cluster_to_the_slab_eV": 4.82, "distance_to_its_periodic_image_ang": 9.0, "atoms_from_its_middle_ang": ["Mn 1.29 -0.56 0.55", "Mn -0.73 -0.73 -1.11", "Mn -0.56 1.29 0.55"], "nearest_slab_atoms_ang": ["H 1.04 1.04 1.19", "H -0.45 -0.45 0.71", "H 3.04 0.07 0.82", "H 0.07 3.05 0.82", "Si 0.95 -2.79 -0.34", "Si -2.79 0.95 -0.34", "Si 1.76 -1.07 -1.87", "Si -1.07 1.76 -1.87", "Si 0.36 0.36 -3.21", "Si 3.59 -0.21 -0.63", "Si -0.21 3.60 -0.63", "Si -2.33 -2.33 -2.97", "Si -0.84 -3.71 -1.68", "Si -3.71 -0.84 -1.68"]}}, "lone_adatom": {"binding_against_the_free_atom_eV": {"r²SCAN+rVV10": 1.76, "PBEsol": 3.0, "rev-vdW-DF2": 2.04}, "in_r²SCAN+rVV10": {"each_atom's_nearest_in_the_slab_ang": ["Si 2.40, Si 2.40, Si 2.41, Si 2.47, Si 2.61, Si 2.63"], "heights_over_the_clean_slab's_highest_atom_but_H_ang": [-3.9], "largest_move_of_a_slab_atom_but_H_ang": 0.16, "bader_charge_e": 0.44, "atoms'_Hirshfeld_moments_muB": [2.7], "moment_of_the_cell_muB": 3.0, "highest_filled_and_lowest_empty_level_on_the_mesh_from_the_vacuum_eV": [-4.21, -3.73]}}, "free_atom's_unpaired_electrons": {"r²SCAN+rVV10": 5.0, "PBEsol": 5.0, "rev-vdW-DF2": 5.0, "HSE06+D3(BJ)": 5.0}, "clean_slab_in_r²SCAN+rVV10": {"band_edges_from_the_vacuum_on_a_2x2_mesh_through_Gamma_eV": [-5.19, -3.77]}, "other_runs": "Those of the lone adatom, the clean slab and the other references are in this pair's record of two atoms, and each smaller cluster's in its own.", "notes_on_the_results": {"doubts": ["The lone adatom lies 3.9 Å below the slab's highest atom but H, and so in the surface or a hollow of it.", "An atom of the lowest cluster of 2 lies 2.3 Å below the slab's highest atom but H, and so in the surface or a hollow of it.", "In r²SCAN+rVV10 the lone adatom has sunk into the surface, while 3 of the 3 atoms of the cluster that the energies use lie over 1.5 Å higher. So its bindings against lone adatoms include the cost of bringing those up, and don't say how atoms bind when they meet on top of the surface.", "The lowest cluster of 2 lies at another depth than this size's, by over 1.5 Å. So a binding that counts from such a one includes a change of place, and can be large and of either sign.", "No energy in HSE06+D3(BJ) is given that would use r²SCAN+rVV10's lowest cluster of 2. ", "On the learned potentials, bonds of the slab parted under 100% of the clusters of four that were let down on it. Such structures are many, so a lower one may well have been missed, for the lone adatom too."]}, "run_times": ["relaxations with a learned potential, and not DFT, 2 runs (83 atoms): 13 to 17 s each on one shared H100.", "search for a cluster's structures on the learned potential PET-MAD-S v1.6.0 (83 atoms): 1,374 s on 8 vCPUs (AMD EPYC).", "search for a cluster's structures on the learned potential PET-OMat-S v1.0.0 (83 atoms): 865 s on 8 vCPUs (AMD EPYC).", "r²SCAN+rVV10 points of a first look at a cluster, in the DFT code, 5 runs (83 atoms): 84 to 165 s each on 8 vCPUs (AMD EPYC, AMD EPYC 9755, Intel Xeon).", "r²SCAN+rVV10 points of a first look at a cluster (first steps chosen on PET-MAD-S v1.6.0, corrected to them), in the DFT code, 3 runs (83 atoms): 93 to 112 s each on 8 vCPUs (AMD EPYC).", "r²SCAN+rVV10 points of a first look at a cluster (first steps chosen on PET-OMat-S v1.0.0, corrected to them), in the DFT code, 5 runs (83 atoms): 94 to 213 s each on 8 vCPUs (AMD EPYC, AMD EPYC 9755, Intel Xeon).", "r²SCAN+rVV10 points that relax a cluster (first steps chosen on PET-OMat-S v1.0.0, corrected to them), in the DFT code, 2 runs (83 atoms): 54 to 85 s each on 8 vCPUs (AMD EPYC).", "r²SCAN+rVV10 points that relax a cluster (first steps chosen on PET-MAD-S v1.6.0, corrected to them), in the DFT code (83 atoms): 228 s on 8 vCPUs (AMD EPYC).", "r²SCAN+rVV10 points that relax a cluster, with the search for lower states (first steps chosen on PET-OMat-S v1.0.0, corrected to them), in the DFT code (83 atoms): 487 s on 16 vCPUs (Intel Xeon).", "search for a cluster's structures at the lone adatom's depth, on the learned potential PET-MAD-S v1.6.0, 3 runs (83 atoms): 94 to 120 s each on 16 vCPUs (AMD EPYC).", "search for a cluster's structures at the lone adatom's depth, on the learned potential PET-OMat-S v1.0.0, 3 runs (83 atoms): 77 to 181 s each on 16 vCPUs (AMD EPYC, Intel Xeon).", "r²SCAN+rVV10 points of a first look at a cluster (first steps chosen on PET-MAD-S v1.6.0, corrected to them), in the DFT code, 4 runs (83 atoms): 22 to 33 s each on one H100.", "r²SCAN+rVV10 points of a first look at a cluster (first steps chosen on PET-OMat-S v1.0.0, corrected to them), in the DFT code, 4 runs (83 atoms): 17 to 23 s each on one H100.", "PBEsol points that relax a cluster, with the search for lower states (first steps chosen on PET-OMat-S v1.0.0, corrected to them), in the DFT code (83 atoms): 214 s on 16 vCPUs (Intel Xeon).", "rev-vdW-DF2 points that relax a cluster, with the search for lower states (first steps chosen on PET-OMat-S v1.0.0, corrected to them), in the DFT code (83 atoms): 243 s on 16 vCPUs (Intel Xeon).", "r²SCAN+rVV10 single points of a cluster lifted off its slab, with the search for lower states, in the DFT code (3 atoms): 187 s on 8 vCPUs (Intel Xeon).", "r²SCAN+rVV10 points that relax a cluster, with the search for lower states, in the DFT code (83 atoms): 26 s on one H100."]}